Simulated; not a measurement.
{"material": "Pca2₁ HfO₂(100) on R-3 SbI₃(10-11)", "family": "junctions of semiconductors and insulators", "design": {"substrate": "SbI3", "film": "HfO2 Pca2_1", "fit": 1}, "method": "One abrupt interface between two stoichiometric slabs in vacuum, at 0 K, with the film strained to the substrate. Indices are on the axes of each space group's standard setting. Each crystal was relaxed beforehand in r²SCAN+rVV10 in VASP. The learned potential PET-MAD ranked its faces and endings, and with D3 chose the arrangement, and but for magnetic metals and some other magnets set the film's thinning and inner displacements and each slab's far face, which DFT holds as they are. r²SCAN+rVV10 in our DFT code (PAW, 480 eV, dipole correction) relaxed up to 6 Å on each side of the interface, and the same atoms of each slab alone, for up to three pairs of endings. The values are those of the pair with the highest work of separation less the cost of its two cuts, which is the potential's less what the bare slabs gain in DFT. Band edges are those of the unstrained bulk crystals in HSE06, plus any spin–orbit shift from r²SCAN in VASP, lined up by the atoms' potentials in each slab's middle, and followed to the interface along any field there.", "check_against_measurements": {"summary": "The valence offsets were compared with published measurements on 103 pairs, whatever face was measured, and the conduction offsets on 40, many of them derived from measured gaps. They were 0.91 and 0.93 eV off (root mean square). Half of the valence offsets were within 0.38 eV, but 19 missed by over 1 eV, and the worst by 3.9 eV. Sorted afterwards, those with a face that is said to be made neutral by a partly filled plane, or with a warning of a field, did no better than predicting no change, and those with a gap of over 6 eV were about 1.2 eV off. The work and the dipole are unchecked. About a fifth of the library was added after this comparison: most of its magnets, ordered alloys and semimetals, every crystal of over 24 atoms, and those with Pr, Nd or a noble gas.", "properties": {"valence offset": {"bar": "missed, with a mean error in a change of 0.92 eV, against a bar of 0.35 and 1.76 for predicting no change", "least_change_taken_as_resolved": "0.95 eV"}, "conduction offset": {"bar": "missed, with a mean error in a change of 0.70 eV, against a bar of 0.35 and 1.42 for predicting no change", "least_change_taken_as_resolved": "0.95 eV"}}}, "known_limit": "Our DFT code often warns that a k-mesh, which is shifted off Γ, lacks the crystal's symmetry. For 107 bulk crystals with that warning, the HSE06 gaps were within 0.1 eV of VASP's. Its effect on the slabs is untested.", "warnings": ["Nothing tests how far the two crystals would react in time, or whether this interface could be grown. Other faces, endings or oxygen contents can give very different values."], "caution": "Some of these results are doubtful; see the notes after them.", "substrate": {"formula": "SbI3", "space_group": "R-3", "lattice_lengths_A": [7.431, 7.431, 20.74], "face": "(10-11)", "cells_in_the_ending": 1, "outer_planes_before_relaxing": "I, I at 1.0 Å, Sb at 1.5 Å, I at 2.1 Å", "on_the_relaxed_bare_face": "each element's outermost atom lies at a depth of 0.0 Å for I and 1.6 Å for Sb", "hse06_gap_eV": 2.19, "r2scan_rvv10_gap_without_spin_orbit_coupling_eV": 2.27, "spin_orbit_coupling_included": true, "bare_ionisation_energy_eV": 6.31, "bare_electron_affinity_eV": 4.12}, "film": {"formula": "HfO2", "space_group": "Pca2_1", "lattice_lengths_A": [5.223, 5.015, 5.037], "face": "(100)", "cells_in_the_ending": 1, "outer_planes_before_relaxing": "O, O at 0.5 Å, Hf at 1.1 Å, Hf at 1.4 Å (the cut goes through a plane of O₂, and leaves it partly filled, with O)", "on_the_relaxed_bare_face": "each element's outermost atom lies at a depth of 0.0 Å for O and 0.8 Å for Hf", "note": "The lattice lengths are the unstrained crystal's, and the bare levels the strained film's.", "hse06_gap_eV": 6.04, "r2scan_rvv10_gap_without_spin_orbit_coupling_eV": 4.95, "spin_orbit_coupling_included": true, "bare_ionisation_energy_eV": 8.75, "bare_electron_affinity_eV": 2.71}, "fit": "4 cells of HfO₂(100) on 2 of SbI₃(10-11), with [011] along [1-210], in 107.6 Å² and 216 atoms; the film is strained by +4.6% and +1.8% in the plane and −2.0% along its normal", "values": {"valence_offset_eV": -2.65, "conduction_offset_eV": 1.2, "work_of_separation_J_per_m2": 0.48, "shortest_distance_across_A": 2.01, "interface_dipole_eV": -0.21, "alignment": "straddling (type I), with the lower conduction edge in SbI₃ and the higher valence edge in SbI₃"}, "standard_errors": {}, "definitions": {"valence_offset_eV": "The film's valence edge less the substrate's.", "conduction_offset_eV": "The film's conduction edge less the substrate's.", "work_of_separation_J_per_m2": "The energy to part the interface into two relaxed slabs, with the film still strained.", "shortest_distance_across_A": "The shortest distance between an atom of the substrate and one of the film.", "interface_dipole_eV": "How far joining raises the film's levels against the substrate's, from where a common vacuum level puts them."}, "search": ["the learned potential PET-MAD, with D3's dispersion, relaxed 64 placings of 2 pairs of endings, and has a work of separation of 0.49 J/m² for this one", "SbI₃ ends, before relaxing and in one cell of its face, in I, I at 1.0 Å, Sb at 1.5 Å, I at 2.1 Å", "HfO₂ ends, before relaxing and in one cell of its face, in O, O at 0.5 Å, Hf at 1.1 Å, Hf at 1.4 Å (the cut goes through a plane of O₂, and leaves it partly filled, with O)"], "other_endings": ["in the same DFT with SbI₃ ending in I, I at 2.0 Å, Sb at 2.5 Å, which ranks 0.17 J/m² behind: valence offset −2.36 eV, conduction offset +1.49 eV, dipole +0.07 eV and work of separation 0.32 J/m², with a bare ionisation energy of 6.32 eV for SbI₃ and O–Sb nearest across (its joined cell's furthest atom, of I, moved 2.39 Å; less sure, for a field in a slab and a rearranged joined cell)"], "bonding": "shortest distance across 2.01 Å (O–Sb, the film's atom first); contacts within 1.17 times their covalent radii and 0.7 Å of both atoms' shortest: O–Sb 1.9 per nm² at 2.01–2.13 Å, Hf–I 5.6 per nm² at 2.94–3.24 Å", "structure": {"cell_A": [[7.431, 0.0, 0.0], [0.0, 14.477, 0.0], [0.0, 0.0, 50.4]], "symbols": "I I Sb I I Sb I I I I Sb I I Sb I I I I Sb I I Sb I I I I Sb I I Sb I I I I Sb I I Sb I I I I Sb I I Sb I I O O Hf Hf O O O O Hf Hf O O O O Hf Hf O O O O Hf Hf O O O O Hf Hf O O O O Hf Hf O O O O Hf Hf O O O O Hf Hf O O O O Hf Hf O O O O Hf Hf O O O O Hf Hf O O O O Hf Hf O O O O Hf Hf O O O O Hf Hf O O O O Hf Hf O O O O Hf Hf O O O O Hf Hf O O O O Hf Hf O O O O Hf Hf O O O O Hf Hf O O O O Hf Hf O O O O Hf Hf O O O O Hf Hf O O O O Hf Hf O O O O Hf Hf O O O O Hf Hf O O O O Hf Hf O O O O Hf Hf O O", "substrate_atoms": 48, "positions_from_the_learned_potential_A": [[2.48, 4.49, 7.15], [4.87, 1.2, 8.22], [3.45, 6.52, 8.74], [6.12, 5.07, 9.31], [1.2, 1.87, 10.34], [3.47, 0.24, 10.74], [2.49, 5.69, 11.23], [4.92, 2.46, 12.34], [6.23, 6.3, 13.35], [1.28, 3.09, 14.38], [3.72, 1.42, 14.88], [2.48, 6.95, 15.46], [4.95, 3.71, 16.37], [0.0, 2.0, 16.95], [2.44, 0.33, 17.45], [1.2, 4.37, 18.48], [6.26, 1.0, 19.45], [4.92, 4.83, 20.51], [0.08, 3.45, 21.0], [2.31, 1.64, 21.94], [1.34, 5.79, 22.25], [3.68, 4.11, 23.56], [6.02, 2.39, 23.9], [5.52, 6.24, 24.02], [6.2, 11.73, 7.15], [1.16, 8.44, 8.22], [7.17, 13.76, 8.74], [2.4, 12.3, 9.31], [4.91, 9.1, 10.34], [7.19, 7.47, 10.74], [6.21, 12.93, 11.23], [1.2, 9.7, 12.34], [2.51, 13.54, 13.35], [4.99, 10.33, 14.38], [-0.0, 8.66, 14.88], [6.19, 14.19, 15.46], [1.24, 10.95, 16.37], [3.72, 9.24, 16.95], [6.16, 7.57, 17.45], [4.92, 11.6, 18.48], [2.48, 8.29, 19.45], [1.24, 12.35, 20.39], [3.56, 10.76, 20.99], [6.04, 9.0, 21.59], [4.99, 13.05, 22.37], [7.26, 11.18, 23.24], [2.21, 9.35, 23.41], [1.9, 13.03, 24.47], [6.01, 3.11, 43.25], [2.25, 3.03, 43.05], [2.3, 4.97, 42.35], [2.27, 1.24, 42.17], [4.07, 4.69, 41.43], [0.5, 4.8, 41.43], [2.32, 6.46, 40.65], [2.23, 2.39, 40.34], [4.23, 2.49, 39.72], [0.35, 2.44, 39.54], [3.58, 4.22, 38.86], [4.02, 0.8, 38.57], [5.85, 2.59, 38.16], [1.63, 2.36, 37.74], [2.21, 4.34, 37.19], [2.33, 0.61, 36.87], [4.0, 3.71, 36.34], [0.53, 4.17, 35.85], [2.39, 5.98, 35.67], [2.14, 1.9, 35.18], [4.19, 2.42, 34.64], [0.35, 2.53, 34.32], [3.49, 4.17, 33.78], [3.97, 0.8, 33.28], [5.83, 2.61, 33.12], [1.63, 2.36, 32.62], [2.21, 4.34, 32.08], [2.33, 0.61, 31.75], [4.0, 3.71, 31.22], [0.51, 4.17, 30.76], [2.38, 5.96, 30.5], [2.16, 1.99, 30.06], [4.15, 2.45, 29.51], [0.37, 2.49, 29.2], [3.55, 4.14, 28.55], [4.11, 0.77, 28.37], [5.73, 2.59, 27.55], [1.58, 2.41, 27.42], [2.1, 4.28, 26.89], [1.54, 0.53, 26.71], [3.66, 4.12, 25.65], [0.51, 4.59, 25.74], [6.01, 10.35, 43.25], [2.25, 10.27, 43.05], [2.3, 12.21, 42.35], [2.27, 8.48, 42.17], [4.07, 11.93, 41.43], [0.5, 12.04, 41.43], [2.32, 13.7, 40.65], [2.23, 9.63, 40.34], [4.23, 9.73, 39.72], [0.35, 9.68, 39.54], [3.58, 11.46, 38.86], [4.02, 8.04, 38.57], [5.85, 9.83, 38.16], [1.63, 9.6, 37.74], [2.21, 11.58, 37.19], [2.33, 7.85, 36.87], [4.0, 10.95, 36.34], [0.53, 11.41, 35.85], [2.39, 13.22, 35.67], [2.14, 9.14, 35.18], [4.19, 9.66, 34.64], [0.35, 9.77, 34.32], [3.49, 11.41, 33.78], [3.97, 8.04, 33.28], [5.83, 9.85, 33.12], [1.63, 9.6, 32.62], [2.21, 11.58, 32.08], [2.33, 7.85, 31.75], [4.0, 10.95, 31.22], [0.5, 11.41, 30.73], [2.38, 13.2, 30.49], [2.15, 9.24, 30.04], [4.19, 9.59, 29.55], [0.34, 9.78, 29.18], [3.66, 11.39, 28.59], [4.01, 7.9, 28.37], [5.73, 9.65, 27.84], [1.62, 9.7, 27.4], [2.4, 11.48, 26.96], [1.47, 7.81, 26.75], [3.99, 10.96, 25.99], [6.75, 11.02, 25.17], [2.3, 13.97, 43.25], [5.97, 13.89, 43.05], [6.02, 1.35, 42.35], [5.98, 12.1, 42.17], [0.35, 1.07, 41.43], [4.22, 1.18, 41.43], [6.04, 2.84, 40.65], [5.95, 13.25, 40.34], [0.51, 13.35, 39.72], [4.07, 13.3, 39.54], [7.29, 0.6, 38.86], [0.31, 11.65, 38.57], [2.14, 13.45, 38.16], [5.34, 13.22, 37.74], [5.93, 0.72, 37.19], [6.04, 11.47, 36.87], [0.28, 0.09, 36.34], [4.25, 0.55, 35.85], [6.1, 2.36, 35.67], [5.85, 12.76, 35.18], [0.47, 13.28, 34.64], [4.07, 13.39, 34.32], [7.2, 0.55, 33.78], [0.25, 11.66, 33.28], [2.11, 13.46, 33.12], [5.34, 13.22, 32.62], [5.93, 0.72, 32.08], [6.04, 11.47, 31.75], [0.28, 0.09, 31.22], [4.21, 0.55, 30.81], [6.08, 2.36, 30.41], [5.87, 12.81, 30.01], [0.48, 13.25, 29.49], [4.08, 13.42, 29.23], [0.2, 0.54, 28.55], [0.16, 11.63, 28.11], [2.13, 13.37, 27.87], [5.19, 13.27, 27.31], [5.23, 0.75, 26.62], [5.75, 11.39, 26.78], [7.15, 0.47, 25.94], [3.4, 0.84, 25.85], [2.3, 6.73, 43.25], [5.97, 6.65, 43.05], [6.02, 8.59, 42.35], [5.98, 4.86, 42.17], [0.35, 8.31, 41.43], [4.22, 8.42, 41.43], [6.04, 10.08, 40.65], [5.95, 6.01, 40.34], [0.51, 6.11, 39.72], [4.07, 6.06, 39.54], [7.29, 7.84, 38.86], [0.31, 4.42, 38.57], [2.14, 6.21, 38.16], [5.34, 5.98, 37.74], [5.93, 7.96, 37.19], [6.04, 4.23, 36.87], [0.28, 7.33, 36.34], [4.25, 7.79, 35.85], [6.1, 9.6, 35.67], [5.85, 5.52, 35.18], [0.47, 6.04, 34.64], [4.07, 6.15, 34.32], [7.2, 7.79, 33.78], [0.25, 4.42, 33.28], [2.11, 6.23, 33.12], [5.34, 5.98, 32.62], [5.93, 7.96, 32.08], [6.04, 4.23, 31.75], [0.28, 7.33, 31.22], [4.21, 7.8, 30.81], [6.11, 9.58, 30.49], [5.85, 5.58, 30.05], [0.47, 6.02, 29.53], [4.06, 6.07, 29.22], [0.23, 7.8, 28.58], [0.09, 4.35, 28.25], [2.0, 6.11, 27.85], [5.32, 5.96, 27.39], [5.15, 7.85, 26.63], [6.17, 4.32, 26.57], [7.11, 7.87, 25.93], [3.3, 7.78, 25.88]], "relaxed_positions_A": [[2.48, 4.49, 7.15], [4.87, 1.2, 8.22], [3.45, 6.52, 8.74], [6.12, 5.07, 9.31], [1.2, 1.87, 10.34], [3.47, 0.24, 10.74], [2.49, 5.69, 11.23], [4.92, 2.46, 12.34], [6.23, 6.3, 13.35], [1.28, 3.09, 14.38], [3.72, 1.42, 14.88], [2.48, 6.95, 15.46], [4.95, 3.71, 16.37], [0.0, 2.0, 16.95], [2.44, 0.33, 17.45], [1.2, 4.37, 18.48], [6.27, 0.99, 19.48], [4.9, 4.78, 20.56], [0.12, 3.41, 20.98], [2.34, 1.61, 21.91], [1.37, 5.76, 22.3], [3.72, 4.09, 23.52], [6.06, 2.37, 23.97], [5.51, 6.24, 24.04], [6.2, 11.73, 7.15], [1.16, 8.44, 8.22], [7.17, 13.76, 8.74], [2.4, 12.3, 9.31], [4.91, 9.1, 10.34], [7.19, 7.47, 10.74], [6.21, 12.93, 11.23], [1.2, 9.7, 12.34], [2.51, 13.54, 13.35], [4.99, 10.33, 14.38], [0.0, 8.66, 14.88], [6.19, 14.19, 15.46], [1.24, 10.95, 16.37], [3.72, 9.24, 16.95], [6.16, 7.57, 17.45], [4.92, 11.6, 18.48], [2.5, 8.31, 19.5], [1.24, 12.36, 20.38], [3.55, 10.77, 20.96], [6.05, 8.99, 21.62], [5.02, 13.07, 22.41], [7.27, 11.15, 23.21], [2.2, 9.33, 23.42], [1.92, 13.02, 24.5], [6.01, 3.11, 43.24], [2.25, 3.03, 43.03], [2.3, 4.98, 42.33], [2.26, 1.24, 42.15], [4.07, 4.69, 41.41], [0.5, 4.8, 41.42], [2.32, 6.46, 40.64], [2.23, 2.4, 40.32], [4.23, 2.49, 39.7], [0.35, 2.44, 39.52], [3.58, 4.22, 38.84], [4.02, 0.8, 38.55], [5.85, 2.59, 38.15], [1.63, 2.36, 37.72], [2.21, 4.34, 37.18], [2.33, 0.62, 36.85], [4.0, 3.71, 36.32], [0.53, 4.17, 35.83], [2.39, 5.98, 35.65], [2.14, 1.9, 35.16], [4.19, 2.43, 34.63], [0.35, 2.53, 34.31], [3.49, 4.17, 33.76], [3.97, 0.8, 33.27], [5.83, 2.61, 33.1], [1.63, 2.36, 32.61], [2.21, 4.34, 32.06], [2.33, 0.62, 31.74], [4.0, 3.71, 31.2], [0.52, 4.16, 30.76], [2.38, 5.96, 30.49], [2.16, 1.97, 30.04], [4.16, 2.45, 29.48], [0.37, 2.49, 29.18], [3.52, 4.13, 28.55], [4.12, 0.76, 28.37], [5.71, 2.59, 27.55], [1.55, 2.41, 27.41], [2.12, 4.27, 26.87], [1.53, 0.51, 26.7], [3.67, 4.12, 25.65], [0.5, 4.62, 25.76], [6.01, 10.35, 43.24], [2.25, 10.27, 43.03], [2.3, 12.21, 42.33], [2.26, 8.48, 42.15], [4.07, 11.93, 41.41], [0.5, 12.04, 41.42], [2.32, 13.7, 40.64], [2.23, 9.64, 40.32], [4.23, 9.73, 39.7], [0.35, 9.68, 39.52], [3.58, 11.46, 38.84], [4.02, 8.04, 38.55], [5.85, 9.83, 38.15], [1.63, 9.6, 37.72], [2.21, 11.58, 37.18], [2.33, 7.86, 36.85], [4.0, 10.95, 36.32], [0.53, 11.41, 35.83], [2.39, 13.22, 35.65], [2.14, 9.14, 35.16], [4.19, 9.66, 34.63], [0.35, 9.77, 34.31], [3.49, 11.41, 33.76], [3.97, 8.04, 33.27], [5.83, 9.85, 33.1], [1.63, 9.6, 32.61], [2.21, 11.58, 32.06], [2.33, 7.86, 31.74], [4.0, 10.95, 31.2], [0.51, 11.4, 30.72], [2.38, 13.21, 30.49], [2.14, 9.21, 30.03], [4.19, 9.59, 29.52], [0.33, 9.77, 29.16], [3.6, 11.37, 28.61], [4.01, 7.91, 28.36], [5.74, 9.66, 27.87], [1.59, 9.69, 27.38], [2.4, 11.46, 26.94], [1.43, 7.79, 26.74], [4.0, 10.86, 26.06], [6.72, 10.97, 25.13], [2.3, 13.97, 43.24], [5.97, 13.89, 43.03], [6.02, 1.36, 42.33], [5.98, 12.1, 42.15], [0.35, 1.08, 41.41], [4.22, 1.18, 41.42], [6.04, 2.84, 40.64], [5.94, 13.25, 40.32], [0.51, 13.35, 39.7], [4.07, 13.3, 39.52], [7.29, 0.6, 38.84], [0.31, 11.66, 38.55], [2.14, 13.45, 38.15], [5.34, 13.22, 37.72], [5.93, 0.72, 37.18], [6.04, 11.48, 36.85], [0.28, 0.09, 36.32], [4.25, 0.55, 35.83], [6.1, 2.36, 35.65], [5.85, 12.76, 35.16], [0.47, 13.28, 34.63], [4.07, 13.39, 34.31], [7.2, 0.55, 33.76], [0.25, 11.66, 33.27], [2.11, 13.47, 33.1], [5.34, 13.22, 32.61], [5.93, 0.72, 32.06], [6.04, 11.48, 31.74], [0.28, 0.09, 31.2], [4.22, 0.54, 30.8], [6.08, 2.36, 30.41], [5.87, 12.79, 29.99], [0.49, 13.24, 29.47], [4.08, 13.4, 29.21], [0.19, 0.53, 28.56], [0.16, 11.64, 28.1], [2.13, 13.37, 27.87], [5.14, 13.25, 27.29], [5.21, 0.75, 26.6], [5.79, 11.38, 26.75], [7.14, 0.44, 25.96], [3.39, 0.87, 25.85], [2.3, 6.73, 43.24], [5.97, 6.65, 43.03], [6.02, 8.59, 42.33], [5.98, 4.86, 42.15], [0.35, 8.31, 41.41], [4.22, 8.42, 41.42], [6.04, 10.08, 40.64], [5.94, 6.02, 40.32], [0.51, 6.11, 39.7], [4.07, 6.06, 39.52], [7.29, 7.84, 38.84], [0.31, 4.42, 38.55], [2.14, 6.21, 38.15], [5.34, 5.98, 37.72], [5.93, 7.96, 37.18], [6.04, 4.24, 36.85], [0.28, 7.33, 36.32], [4.25, 7.79, 35.83], [6.1, 9.6, 35.65], [5.85, 5.52, 35.16], [0.47, 6.05, 34.63], [4.07, 6.15, 34.31], [7.2, 7.79, 33.76], [0.25, 4.42, 33.27], [2.11, 6.23, 33.1], [5.34, 5.98, 32.61], [5.93, 7.96, 32.06], [6.04, 4.24, 31.74], [0.28, 7.33, 31.2], [4.22, 7.79, 30.8], [6.11, 9.58, 30.49], [5.84, 5.57, 30.04], [0.47, 6.01, 29.5], [4.06, 6.07, 29.2], [0.21, 7.79, 28.57], [0.06, 4.35, 28.26], [1.99, 6.1, 27.85], [5.3, 5.96, 27.39], [5.12, 7.85, 26.61], [6.15, 4.33, 26.54], [7.08, 7.87, 25.94], [3.26, 7.76, 25.88]], "largest_force_eV_per_A": 0.017}, "notes_on_the_results": {"warnings": ["The slab of SbI₃ carries a field, by which its levels are put 0.16 eV lower at the interface than in its middle. The values are less sure for that.", "In the slab of HfO₂, the elements' potentials have shifted from the bulk's by amounts that differ by 0.37 eV, and their mean places its edges.", "HfO₂'s bare levels, and so the dipole, are those of its partly filled plane, and may be far from a real surface's. So may the line-up, where the crystals hardly bond.", "The joined cell has rearranged, moving an atom of O in HfO₂ by 1.4 Å, and another search could end elsewhere.", "The crystals have begun to react or mix, and the values include that. These atoms have lost at least half of their shortest bonds to their own crystal, and are bonded to the other: 1 O of HfO₂ (from Hf to Sb)."]}, "run_times": ["structure search with the learned potential PET-MAD and D3 (216 atoms): 910 s on 16 vCPUs (AMD EPYC).", "r²SCAN+rVV10 potentials and edges of a bulk crystal in our DFT code, 2 runs (8 to 12 atoms): 7 to 10 s each on 16 vCPUs (AMD EPYC, Intel Xeon).", "HSE06 band edges of a bulk crystal in our DFT code, 2 runs (8 to 12 atoms): 11 to 41 s each on 16 vCPUs (AMD EPYC, Intel Xeon).", "r²SCAN+rVV10 relaxation of a slab in our DFT code, 5 runs (48 to 216 atoms): 74 to 1,745 s each on 16 vCPUs (AMD EPYC, Intel Xeon).", "r²SCAN+rVV10 single point of a slab in our DFT code, 5 runs (48 to 216 atoms): 69 to 959 s each on 16 vCPUs (AMD EPYC, Intel Xeon)."]}